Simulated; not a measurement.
{"film": "amorphous InGaZnO₄", "defect": "an added N₂ molecule", "method": "Plane-wave PAW DFT in our DFT code, at the one k-point (¼, ¼, ¼) and at the film's own fixed lattice. r²SCAN found the structures, with the middle of a smooth cutoff at 330 eV in the searches and then at 540 eV. HSE06, DD-PBE0 and HISS are single points at those structures, at 510 eV. DD-PBE0 has 1/ε∞ = 0.276 of exact exchange, by the film's calculated ε∞, and HISS is a double range-separated hybrid. An even number of electrons was relaxed without spin, and then tested for a lower magnetic state in r²SCAN, but not in the hybrids. \"HSE06, relaxed\" is no single point, but has each structure converged again in HSE06. At each charge DFT relaxed starting structures about the site. Where a first round of those gave a form of the wanted sort, with an even number of electrons, a learned potential proposed more. The lowest form of that sort was taken, which needn't be the lowest in the cell. Where hops were searched, it then settled, step by step, into any lower minimum that it reaches with its charge kept, either over less than 0.2 eV or, if that minimum is no hop away, by a way no higher than its lowest hop. The film wasn't annealed about it. Only whole, neutral N₂ was searched. The first starts lay within about 3.5 Å of the chosen O, and were followed wherever they relaxed to. No dispersion correction was added, which would lower a molecule's energy in the film. Its turning and rattling are treated as harmonic vibrations, which is crude in a wide void. A hop moves the defect by over 1.5 Å, or changes which anions are bonded to each other. It keeps its charge all the way, and in r²SCAN has a barrier back of at least 0.15 eV. Ways on which the charge leaves for a band weren't aimed at, and don't count. A hop may only cross the void that it's in, and leaving that can take several times as much, so the lowest doesn't show how mobile it is. It starts beside its cell's widest void, so the barriers to leaving that are probably higher than those between narrower places. A hop's barrier is r²SCAN's highest saddle over the start, with no zero-point energy or correction for images. Where it has several, those within 0.1 eV of that one were tested too, and some lower ones, as where its prefactor is large. Its rate adds the waiting time over any of them that lengthens the wait by a quarter or more in some method. An untested one may still be the slowest. A rate is along that one way, and counts no time in any minimum but the start. A hop's end may fall further. A single hop may be undone, so these aren't the activation energies of diffusion. Rates are from harmonic transition-state theory with quantum modes and no thermal expansion, times Skodje and Truhlar's tunnelling factor for a parabolic barrier. A prefactor is one saddle's rate divided by exp(−barrier/kT), so it includes the zero-point energy, which the barrier leaves out. Every method's rate has r²SCAN's prefactor, in which any other mode within 15 cm⁻¹ of zero counts as 15. A hop is a site's lowest of its sort in r²SCAN, even where the defect would sooner ionise. A site has no value where none of that sort was converged, and may have none where its search suggests a lower one, so those that have one needn't be typical. Nor has it one in a method in which the hop is shallow, with a filled level at its start or a counted saddle over the conduction edge or within 0.3 eV of it. Of a site's hops that end with the same sort of bonds among anions, only the lowest counts, and none does where a lower way was left unjoined. Two sites that lead to one form and hop count once. Each quantity is over the sites that have it in all the methods shown, if there are at least four, and a method that lacks over a fifth of its sites isn't shown. Any groups are by the metals about the defect's anion at the start.", "film's_making": "The film is modelled by 8 cubic, periodic and stoichiometric cells of 168 atoms, with no surface and no hydrogen of their own. A learned potential cooled each from a melt, at 10 K/ps from 1,900 to 700 K, at no pressure. r²SCAN relaxed the cells to zero pressure, though a cube keeps a shear stress of about 1 GPa, and aged them: it put a vacancy (neutral, and +2) or a proton at each O, or a hydride beside each metal atom, relaxed, undid that and relaxed again, and kept any form that was over 0.04 eV lower with no O–O or metal–metal bond. A wider search can still find lower ones. A sputtered or ALD film isn't made so, and its structure may differ.", "known_errors": {"hops": "At 14 sites of seven such defects in two compositions, r²SCAN's search was repeated with about twice the starts and paths. Two, of F and Cl in an O's place, found lower starts and hadn't ended. Of the others' 14 lowest barriers, eight stayed within 0.05 eV, and six fell, by 3 to 23%, so a lower hop is often missed. Converged again in cells four times as large, in r²SCAN at the lower cutoff, 13 barriers moved by 0.06 eV (root mean square; 4% of their mean), and one of them by about 20%. Another, which moves 26 atoms, didn't converge there. At the same structures, 94 r²SCAN barriers, none of them O₂'s, differed in VASP by 0.05 eV (root mean square; 4% of their mean), and the oxide ion's by 9%. Against the RPA at the same structures, 131 barriers of F, Cl, N₂ and the oxide ion differed by 8% in r²SCAN, 4% in HSE06, 5% in DD-PBE0 and 14% in HISS (root mean squares, over their mean of 1.3 eV). These defects' prefactors weren't tested, and nor was the harmonic approximation."}, "lab_check": {"hops": "We know of no measured barrier or rate that is surely this defect's, so these values are unchecked."}, "density_g/cm³": 5.84, "sites": "8 in 8 cells, each an O that was chosen beside its cell's widest void", "of_which_are_in_a_lower_form_of_their_cell,_to_which_the_defect_led,_and_needn't_be_typical": 1, "sites_at_which_a_hop_was_found,_by_charge": {"0": 8}, "the barrier of the lowest hop found at charge 0 (N₂ moves to another place), in eV": {"sites": 8, "mean": {"r²SCAN": 1.63, "HSE06": 1.68, "DD-PBE0": 1.68, "HISS": 1.76, "HSE06, relaxed": 1.67}, "standard_deviation": {"r²SCAN": 0.8, "HSE06": 0.9, "DD-PBE0": 0.92, "HISS": 1.06, "HSE06, relaxed": 0.89}, "least": {"r²SCAN": 0.57, "HSE06": 0.57, "DD-PBE0": 0.52, "HISS": 0.33, "HSE06, relaxed": 0.58}, "most": {"r²SCAN": 2.87, "HSE06": 3.12, "DD-PBE0": 3.15, "HISS": 3.49, "HSE06, relaxed": 3.09}}, "log10 of the rate per second of the lowest hop found at charge 0 (N₂ moves to another place), at 100 °C": {"sites": 8, "mean": {"r²SCAN": -9.8, "HSE06": -10.5, "DD-PBE0": -10.5, "HISS": -11.5, "HSE06, relaxed": -10.4}, "standard_deviation": {"r²SCAN": 10.5, "HSE06": 11.9, "DD-PBE0": 12.1, "HISS": 13.9, "HSE06, relaxed": 11.7}}, "log10 of the rate per second of the lowest hop found at charge 0 (N₂ moves to another place), at 250 °C": {"sites": 8, "mean": {"r²SCAN": -3.5, "HSE06": -4.0, "DD-PBE0": -4.0, "HISS": -4.7, "HSE06, relaxed": -4.0}, "standard_deviation": {"r²SCAN": 7.5, "HSE06": 8.4, "DD-PBE0": 8.6, "HISS": 9.9, "HSE06, relaxed": 8.4}}, "log10 of the rate per second of the lowest hop found at charge 0 (N₂ moves to another place), at 400 °C": {"sites": 8, "mean": {"r²SCAN": 0.0, "HSE06": -0.4, "DD-PBE0": -0.4, "HISS": -1.0, "HSE06, relaxed": -0.4}, "standard_deviation": {"r²SCAN": 5.8, "HSE06": 6.5, "DD-PBE0": 6.7, "HISS": 7.7, "HSE06, relaxed": 6.5}}}